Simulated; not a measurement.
{"series": "The 180° wall on (110), with the tetragonal pattern kept and the polar layers in register, moving so that each oxygen stays within its own tetrahedron of cations, in crystals of the fluorite family on their own lattices", "what_changes": "the crystal", "about": "These values are gathered from the members' own records, and the series may have further members that aren't given here. A pair of members is compared in the methods that have both. The methods disagree on it if two put it in opposite orders, each by more than any stated margin, and it's otherwise too close to tell if one is within that margin. Signs are counted likewise. A percentage is null where the mean size is within the margin. Agreement between methods doesn't show that they're right.", "quantities": [{"quantity": "the wall's energy, in mJ/m²", "methods_and_checks": ["Plane-wave PAW DFT at 0 K in the DFT code. r²SCAN+rVV10, r²SCAN and PBEsol each have their own structures, and the LDA and HSE06 are single points on the first's, scaled to their own lattices. No directly measured wall energy was found to check these against."], "members": [{"member": "HfO₂", "r²SCAN+rVV10": 395.7, "r²SCAN": 372.4, "PBEsol": 363.9, "LDA": 388.9, "HSE06": 351.3}, {"member": "Hf₀.₅Zr₀.₅O₂ (ordered, in planes that alternate along a)", "r²SCAN+rVV10": 342.6, "r²SCAN": 320.8, "PBEsol": 318.2, "LDA": 338.8, "HSE06": 303.6}, {"member": "Hf₀.₅Zr₀.₅O₂ (ordered, in planes that alternate along b)", "r²SCAN+rVV10": 338.7, "r²SCAN": 317.4, "PBEsol": 315.6, "LDA": 334.8, "HSE06": 302.8}, {"member": "Hf₀.₅Zr₀.₅O₂ (ordered, in planes that alternate along c)", "note": "In r²SCAN+rVV10: The cell's two walls aren't alike, so the energy rests on their mean, while the step is one's.", "r²SCAN+rVV10": 342.6, "r²SCAN": 321.2, "PBEsol": 318.8, "LDA": 338.9, "HSE06": 305.9}, {"member": "Hf₀.₇₅Zr₀.₂₅O₂ (ordered, with one Zr in each 12-atom cell)", "note": "In r²SCAN+rVV10: The cell's two walls aren't alike, so the energy rests on their mean, while the step is one's.", "r²SCAN+rVV10": 368.8, "r²SCAN": 346.5, "PBEsol": 341.0, "LDA": 363.4, "HSE06": 327.6}, {"member": "ZrO₂", "r²SCAN+rVV10": 286.0, "r²SCAN": 265.9, "PBEsol": 270.2, "LDA": 286.4, "HSE06": 256.0}, {"member": "Zr₀.₇₅Hf₀.₂₅O₂ (ordered, with one Hf in each 12-atom cell)", "note": "In r²SCAN+rVV10: The cell's two walls aren't alike, so the energy rests on their mean, while the step is one's.", "r²SCAN+rVV10": 314.2, "r²SCAN": 293.4, "PBEsol": 294.3, "LDA": 311.9, "HSE06": 280.6}], "agreement": {"margin": 2.0, "all methods": {"on_each_member's_sign": {"agree": 7, "disagree": 0}, "on_each_pair's_order": {"agree": 19, "disagree": 0, "too_close_to_tell": 2}}, "r²SCAN against r²SCAN+rVV10": {"on_each_member's_sign": {"agree": 7, "disagree": 0}, "on_each_pair's_order": {"agree": 20, "disagree": 0, "too_close_to_tell": 1}, "mean_difference": -21.6, "mean_absolute_difference_as_percent_of_the_mean_size": 6.3, "mean_absolute_difference_in_changes_between_members_as_percent_of_their_mean_size": 3.0}, "PBEsol against r²SCAN+rVV10": {"on_each_member's_sign": {"agree": 7, "disagree": 0}, "on_each_pair's_order": {"agree": 20, "disagree": 0, "too_close_to_tell": 1}, "mean_difference": -23.8, "mean_absolute_difference_as_percent_of_the_mean_size": 7.0, "mean_absolute_difference_in_changes_between_members_as_percent_of_their_mean_size": 14.7}, "LDA against r²SCAN+rVV10": {"on_each_member's_sign": {"agree": 7, "disagree": 0}, "on_each_pair's_order": {"agree": 20, "disagree": 0, "too_close_to_tell": 1}, "mean_difference": -3.64, "mean_absolute_difference_as_percent_of_the_mean_size": 1.1, "mean_absolute_difference_in_changes_between_members_as_percent_of_their_mean_size": 6.3}, "HSE06 against r²SCAN+rVV10": {"on_each_member's_sign": {"agree": 7, "disagree": 0}, "on_each_pair's_order": {"agree": 19, "disagree": 0, "too_close_to_tell": 2}, "mean_difference": -37.3, "mean_absolute_difference_as_percent_of_the_mean_size": 10.9, "mean_absolute_difference_in_changes_between_members_as_percent_of_their_mean_size": 13.9}}}, {"quantity": "the barrier to one step of the whole wall, in mJ/m²", "methods_and_checks": ["Plane-wave PAW DFT at 0 K in the DFT code. r²SCAN+rVV10, r²SCAN and PBEsol each have their own structures, and the LDA and HSE06 are single points on the first's, scaled to their own lattices. These barriers are for a periodic cell, and none has been checked against a measurement. In AlN eight defects' effects on one changed by 100% of their mean size, on average, in a cell of twice the area."], "members": [{"member": "HfO₂", "r²SCAN+rVV10": 79.6, "r²SCAN": 71.3, "PBEsol": 78.3, "LDA": 91.1, "HSE06": 71.2}, {"member": "Hf₀.₅Zr₀.₅O₂ (ordered, in planes that alternate along a)", "r²SCAN+rVV10": 61.4, "r²SCAN": 55.6, "PBEsol": 64.1, "LDA": 71.9, "HSE06": 56.0}, {"member": "Hf₀.₅Zr₀.₅O₂ (ordered, in planes that alternate along b)", "r²SCAN+rVV10": 58.8, "r²SCAN": 53.5, "PBEsol": 59.2, "LDA": 68.7, "HSE06": 56.2}, {"member": "Hf₀.₅Zr₀.₅O₂ (ordered, in planes that alternate along c)", "note": "In r²SCAN+rVV10: The cell's two walls aren't alike, so the energy rests on their mean, while the step is one's.", "r²SCAN+rVV10": 69.9, "r²SCAN": 64.0, "PBEsol": 69.8, "LDA": 79.4, "HSE06": 60.7}, {"member": "Hf₀.₇₅Zr₀.₂₅O₂ (ordered, with one Zr in each 12-atom cell)", "note": "In r²SCAN+rVV10: The cell's two walls aren't alike, so the energy rests on their mean, while the step is one's.", "r²SCAN+rVV10": 63.4, "r²SCAN": 56.5, "PBEsol": 64.6, "LDA": 74.0, "HSE06": 60.7}, {"member": "ZrO₂", "r²SCAN+rVV10": 36.2, "r²SCAN": 34.8, "PBEsol": 39.8, "LDA": 39.3, "HSE06": 37.6}, {"member": "Zr₀.₇₅Hf₀.₂₅O₂ (ordered, with one Hf in each 12-atom cell)", "note": "In r²SCAN+rVV10: The cell's two walls aren't alike, so the energy rests on their mean, while the step is one's.", "r²SCAN+rVV10": 52.9, "r²SCAN": 49.1, "PBEsol": 54.3, "LDA": 58.9, "HSE06": 49.8}], "agreement": {"margin": 2.0, "all methods": {"on_each_member's_sign": {"agree": 7, "disagree": 0}, "on_each_pair's_order": {"agree": 18, "disagree": 0, "too_close_to_tell": 3}}, "r²SCAN against r²SCAN+rVV10": {"on_each_member's_sign": {"agree": 7, "disagree": 0}, "on_each_pair's_order": {"agree": 20, "disagree": 0, "too_close_to_tell": 1}, "mean_difference": -5.34, "mean_absolute_difference_as_percent_of_the_mean_size": 8.9, "mean_absolute_difference_in_changes_between_members_as_percent_of_their_mean_size": 16.3}, "PBEsol against r²SCAN+rVV10": {"on_each_member's_sign": {"agree": 7, "disagree": 0}, "on_each_pair's_order": {"agree": 20, "disagree": 0, "too_close_to_tell": 1}, "mean_difference": 1.13, "mean_absolute_difference_as_percent_of_the_mean_size": 2.5, "mean_absolute_difference_in_changes_between_members_as_percent_of_their_mean_size": 12.6}, "LDA against r²SCAN+rVV10": {"on_each_member's_sign": {"agree": 7, "disagree": 0}, "on_each_pair's_order": {"agree": 20, "disagree": 0, "too_close_to_tell": 1}, "mean_difference": 8.73, "mean_absolute_difference_as_percent_of_the_mean_size": 14.5, "mean_absolute_difference_in_changes_between_members_as_percent_of_their_mean_size": 21.0}, "HSE06 against r²SCAN+rVV10": {"on_each_member's_sign": {"agree": 7, "disagree": 0}, "on_each_pair's_order": {"agree": 18, "disagree": 0, "too_close_to_tell": 3}, "mean_difference": -4.29, "mean_absolute_difference_as_percent_of_the_mean_size": 7.8, "mean_absolute_difference_in_changes_between_members_as_percent_of_their_mean_size": 27.3}}}]}